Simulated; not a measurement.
{"subject": "Diffusion of As along the coincidence interface of Rh(111) with Ti-terminated TiN(111)", "series": ["Solutes and the host's own atoms diffusing along the coincidence interface of Rh(111) with Ti-terminated TiN(111), in which the moving element changes", "Diffusion of As along interfaces of Rh (fcc), in which the liner or cap changes"], "method": "Plane-wave PAW r²SCAN, at a cutoff of 510 eV, with no spin–orbit coupling, zero-point energy, tunnelling or entropy. The periodic cell has 187 sites and one defect, 10.7 Å from its images. Its size is fixed, as are the atoms at its second interface, 13.2 Å away through the Rh and 9.4 Å on the other side. The perfect crystal's cell has 108 sites, and meshes that are about as dense. A learned potential proposed the defect's forms and the hops between them, some of several atoms at once, from 4.5 Å into the Rh, where heights are negative, to 1.0 Å beyond the interface. The guest wasn't tried on the sites of the TiN or inside that, where it may lie lower. An optimiser of ours then relaxed on r²SCAN's forces the forms that might be lowest, and the forms and saddles of the lowest routes, aiming at 0.03 eV/Å, on 4 k-points and with a Gaussian smearing of 0.25 eV. Those runs had no spin. It passed by those of the host's hops that the potential, corrected by the case's DFT results, put about 0.3 eV or more under their route's top. Hops in which atoms pass from site to site in a ring round the cell were left out. Each relaxed hop was traced from end to end, in steps that move no atom by more than about 1 Å, so a short one may have no points but its ends and its top. No frequencies were calculated. Each energy is a single point on 25 k-points, with a search for lower electronic states, extrapolated from a smearing of 0.15 eV. There the program solves a few k-points and interpolates to the rest, and the search's trials take a coarser mesh. The other methods are such single points on r²SCAN's deciding structures, on 25 k-points, scaled to their own volume of Rh: PBEsol (480 eV, lengths × 0.9943) and RPBE (480 eV, lengths × 1.0142). Lengths, charges and moments are r²SCAN's. A route is a chain of hops that carries As on without end, at least partly along the named direction, and its migration barrier is its highest point over that defect's lowest form. A guest and its vacancy or extra atom travel together, within about half the cell's width, so routes on which they part are left out. Each activation energy counts from the lowest state in its own cell, so where the interface binds the mover it can have a higher one than the crystal and still carry more. An activation energy adds the cost of forming that defect from the lowest state of As in the same cell, with the host's atoms taken from or given to the perfect crystal.", "known_errors": "In random cases without a gap, a second search, twice as hard and on another potential, changed the easiest direction's value by 0.03 eV on average (2% of the mean value), and by over 0.1 eV in 4 of 32, and the other direction's by 0.02 eV on average (1% of the mean value), and by over 0.1 eV in 3 of 32. In tests, mostly of metals' grain boundaries, a new search in a cell of about twice the area changed the easiest direction's value by 0.15 eV on average (8% of the mean value), and by over 0.1 eV in 7 of 12, and the other direction's by 0.13 eV on average (6% of the mean value), and by over 0.1 eV in 3 of 11. One ordered boundary or interface at 0 K isn't a real one, which is more disordered and has many routes.", "lab_check": "This sort missed its lab check, of activation energies along wires' interfaces. Differences between liners or caps were off by 0.39 eV, or 128% of their measured size. Real liners and caps are often amorphous, and ours are crystals.", "clean_interface": {"method": "r²SCAN", "surface_cells_of_wire_and_partner": [16, 13], "angle_between_their_shortest_lattice_vectors_deg": 13.9, "wire_strain_percent": 0, "partner_principal_strains_percent": [-0.4, -0.4], "wire_thickness_A": 13.2, "partner_thickness_A": 9.4, "wire_atoms_in_a_full_layer": 16, "wire_atoms_added_at_the_interface": 0, "wires_outer_layers": [{"atoms": 16, "spacing_from_the_partners_first_layer_A": 2.15}], "pairs_across_the_interface": {"Rh-N": {"shortest_A": 3.32}, "Rh-Ti": {"shortest_A": 2.34, "within_3.62_A": {"pairs_per_nm2": 54.0, "mean_A": 2.91}}}, "work_of_separation_J_m2": 5.56, "work_of_parting_one_layer_within_the_wire_J_m2": 3.4, "found_by": "learned potentials' searches over translations and the number of the wire's atoms, with the lowest forms relaxed in r²SCAN. The orientation and termination were chosen, and the interface was kept sharp."}, "in_the_perfect_crystal": [{"defect": "As on a site", "searched": {"PET-MAD": {"starts": 5, "forms": 1}, "r²SCAN": {"forms": 1}}, "forms": [{"form": "A", "As": {"neighbours_A": {"Rh": [2.69, 2.69, 2.69, 2.69, 2.69, 2.69, 2.69, 2.69, 2.69, 2.69, 2.69, 2.69]}, "next_atom_beyond_those_A": 3.8, "Voronoi_volume_A3": 13.8, "from_the_nearest_Rh_site_A": 0.0, "Bader_charge_e": 0.11}, "over_the_lowest_form_eV": {"r²SCAN": 0.0}}], "lowest_form_over_the_lowest_state_of_As_here_eV": {"r²SCAN": 0.0, "PBEsol": 0.0, "RPBE": 0.0}}, {"defect": "As in place of Rh, with one Rh vacancy", "searched": {"PET-MAD": {"starts": 20, "forms": 4, "paths": 8}, "r²SCAN": {"forms": 1, "paths": 2}}, "forms": [{"form": "A", "As": {"neighbours_A": {"Rh": [2.58, 2.58, 2.58, 2.59, 2.7, 2.7, 2.77, 2.77, 2.77, 2.77, 2.84]}, "next_atom_beyond_those_A": 3.66, "Voronoi_volume_A3": 15.0, "from_the_nearest_Rh_site_A": 0.17, "Bader_charge_e": 0.11}, "emptiest_Rh_site_before_it_was_emptied": {"neighbours_A": {"Rh": [2.69, 2.69, 2.69, 2.69, 2.69, 2.69, 2.69, 2.69, 2.69, 2.69, 2.69, 2.69]}, "next_atom_beyond_those_A": 3.8, "Voronoi_volume_A3": 13.7}, "nearest_atom_to_that_site_now_A": 2.52, "As_to_that_A": 2.52, "over_the_lowest_form_eV": {"r²SCAN": 0.0}}], "lowest_form_over_the_lowest_state_of_As_here_eV": {"r²SCAN": 1.42, "PBEsol": 1.65, "RPBE": 1.34}, "main_hops": [{"hop": 1, "between_forms": ["A", "A"], "atoms_that_move_A": [["As", 2.35]], "As_at_the_top": {"neighbours_A": {"Rh": [2.36, 2.36, 2.36, 2.36]}, "next_atom_beyond_those_A": 2.97, "Voronoi_volume_A3": 16.8, "Bader_charge_e": 0.3}, "top_over_its_two_ends_eV": {"r²SCAN": [0.31, 0.31]}, "top_over_the_lowest_form_eV": {"r²SCAN": 0.31}}, {"hop": 2, "between_forms": ["A", "A"], "atoms_that_move_A": [["Rh", 2.62]], "Rh_at_the_top": {"neighbours_A": {"As": [2.33], "Rh": [2.47, 2.49, 2.67, 2.74, 2.74]}, "next_atom_beyond_those_A": 3.2, "Voronoi_volume_A3": 17.4, "Bader_charge_e": 0.01}, "top_over_its_two_ends_eV": {"r²SCAN": [1.32, 1.32]}, "top_over_the_lowest_form_eV": {"r²SCAN": 1.32}}], "lowest_route_in_any_direction": {"hops_in_a_repeat": 4, "repeat_A": 2.69, "highest_hop": 2, "migration_barrier_eV": {"r²SCAN": 1.32, "PBEsol": 1.47, "RPBE": 1.21}}}, {"defect": "As as an interstitial, or on a site beside an interstitial Rh atom", "not_calculated": "The learned potential put this defect's forms, and any routes that it found, over 1 eV above another's."}], "at_the_interface": [{"defect": "As on a site", "searched": {"PET-MAD": {"starts": 28, "forms": 12}, "r²SCAN": {"forms": 7}}, "forms": [{"form": "A", "As": {"height_A": -3.39, "neighbours_A": {"Rh": [2.62, 2.66, 2.66, 2.66, 2.67, 2.67, 2.68, 2.72, 2.73, 2.78, 2.85, 2.9]}, "next_atom_beyond_those_A": 3.75, "Voronoi_volume_A3": 14.1, "from_the_nearest_Rh_site_A": 0.06, "Bader_charge_e": 0.07}, "over_the_lowest_form_eV": {"r²SCAN": 0.0}}, {"form": "B", "As": {"height_A": -3.36, "neighbours_A": {"Rh": [2.65, 2.66, 2.66, 2.67, 2.67, 2.69, 2.7, 2.71, 2.75, 2.76, 2.86, 2.87]}, "next_atom_beyond_those_A": 3.77, "Voronoi_volume_A3": 14.2, "from_the_nearest_Rh_site_A": 0.05, "Bader_charge_e": 0.06}, "over_the_lowest_form_eV": {"r²SCAN": 0.02}}], "lowest_form_over_the_lowest_state_of_As_here_eV": {"r²SCAN": 0.0, "PBEsol": 0.0, "RPBE": 0.0}}, {"defect": "As in place of Rh, with one Rh vacancy", "searched": {"PET-MAD": {"starts": 292, "forms": 274, "paths": 615}, "r²SCAN": {"forms": 41, "paths": 23, "further_tops_looked_at": 10}}, "forms": [{"form": "A", "As": {"height_A": -1.57, "neighbours_A": {"Rh": [2.42, 2.42, 2.49, 2.56, 2.76, 2.78, 2.78, 2.78], "Ti": [2.58]}, "next_atom_beyond_those_A": 3.56, "Voronoi_volume_A3": 15.0, "from_the_nearest_Rh_site_A": 0.41, "Bader_charge_e": -0.15}, "emptiest_Rh_site_before_it_was_emptied": {"height_A": -3.38, "neighbours_A": {"Rh": [2.65, 2.65, 2.65, 2.68, 2.68, 2.68, 2.69, 2.69, 2.69, 2.71, 2.71, 2.71]}, "next_atom_beyond_those_A": 3.77, "Voronoi_volume_A3": 13.7}, "nearest_atom_to_that_site_now_A": 2.35, "As_to_that_A": 2.35, "over_the_lowest_form_eV": {"r²SCAN": 0.0}}, {"form": "B", "As": {"height_A": -1.41, "neighbours_A": {"Rh": [2.45, 2.5, 2.55, 2.57, 2.57, 2.73, 2.75, 2.89], "Ti": [2.53]}, "next_atom_beyond_those_A": 3.46, "Voronoi_volume_A3": 14.7, "from_the_nearest_Rh_site_A": 0.25, "Bader_charge_e": -0.22}, "emptiest_Rh_site_before_it_was_emptied": {"height_A": -1.18, "neighbours_A": {"Ti": [2.34], "Rh": [2.65, 2.65, 2.65, 2.66, 2.68, 2.69, 2.7, 2.71, 2.73]}, "next_atom_beyond_those_A": 3.4, "Voronoi_volume_A3": 14.0}, "nearest_atom_to_that_site_now_A": 2.18, "As_to_that_A": 2.65, "over_the_lowest_form_eV": {"r²SCAN": 0.04}}, {"form": "C", "As": {"height_A": -1.44, "neighbours_A": {"Rh": [2.47, 2.49, 2.52, 2.56, 2.63, 2.71, 2.75, 2.79], "Ti": [2.53]}, "next_atom_beyond_those_A": 3.59, "Voronoi_volume_A3": 14.7, "from_the_nearest_Rh_site_A": 0.29, "Bader_charge_e": -0.2}, "emptiest_Rh_site_before_it_was_emptied": {"height_A": -1.18, "neighbours_A": {"Ti": [2.34], "Rh": [2.65, 2.65, 2.65, 2.66, 2.68, 2.69, 2.7, 2.71, 2.73]}, "next_atom_beyond_those_A": 3.4, "Voronoi_volume_A3": 14.0}, "nearest_atom_to_that_site_now_A": 2.17, "As_to_that_A": 2.54, "over_the_lowest_form_eV": {"r²SCAN": 0.07}}, {"form": "D", "As": {"height_A": -1.39, "neighbours_A": {"Rh": [2.46, 2.46, 2.47, 2.59, 2.63, 2.69, 2.87, 2.87], "Ti": [2.63]}, "next_atom_beyond_those_A": 3.33, "Voronoi_volume_A3": 14.8, "from_the_nearest_Rh_site_A": 0.33, "Bader_charge_e": -0.2}, "emptiest_Rh_site_before_it_was_emptied": {"height_A": -3.35, "neighbours_A": {"Rh": [2.65, 2.65, 2.66, 2.68, 2.68, 2.68, 2.69, 2.7, 2.71, 2.71, 2.76, 2.79]}, "next_atom_beyond_those_A": 3.76, "Voronoi_volume_A3": 13.9}, "nearest_atom_to_that_site_now_A": 2.44, "As_to_that_A": 2.55, "over_the_lowest_form_eV": {"r²SCAN": 0.27}}, {"form": "E", "As": {"height_A": -3.32, "neighbours_A": {"Rh": [2.58, 2.63, 2.69, 2.7, 2.71, 2.73, 2.75, 2.77, 2.78, 2.85, 2.85]}, "next_atom_beyond_those_A": 3.68, "Voronoi_volume_A3": 15.6, "from_the_nearest_Rh_site_A": 0.12, "Bader_charge_e": 0.04}, "emptiest_Rh_site_before_it_was_emptied": {"height_A": -3.31, "neighbours_A": {"Rh": [2.66, 2.67, 2.67, 2.68, 2.69, 2.69, 2.69, 2.7, 2.72, 2.73, 2.77, 2.79]}, "next_atom_beyond_those_A": 3.75, "Voronoi_volume_A3": 14.0}, "nearest_atom_to_that_site_now_A": 2.56, "As_to_that_A": 2.56, "over_the_lowest_form_eV": {"r²SCAN": 0.32}}, {"form": "F", "As": {"height_A": -3.32, "neighbours_A": {"Rh": [2.62, 2.62, 2.63, 2.64, 2.69, 2.73, 2.77, 2.8, 2.82, 2.82, 2.83]}, "next_atom_beyond_those_A": 3.69, "Voronoi_volume_A3": 15.5, "from_the_nearest_Rh_site_A": 0.09, "Bader_charge_e": 0.04}, "emptiest_Rh_site_before_it_was_emptied": {"height_A": -3.31, "neighbours_A": {"Rh": [2.66, 2.67, 2.69, 2.69, 2.69, 2.69, 2.7, 2.72, 2.73, 2.73, 2.76, 2.77]}, "next_atom_beyond_those_A": 3.78, "Voronoi_volume_A3": 14.0}, "nearest_atom_to_that_site_now_A": 2.6, "As_to_that_A": 2.6, "over_the_lowest_form_eV": {"r²SCAN": 0.34}}, {"form": "G", "As": {"height_A": -3.36, "neighbours_A": {"Rh": [2.55, 2.56, 2.59, 2.63, 2.67, 2.69, 2.71, 2.75, 2.8, 2.81, 2.81]}, "next_atom_beyond_those_A": 3.69, "Voronoi_volume_A3": 14.6, "from_the_nearest_Rh_site_A": 0.12, "Bader_charge_e": 0.07}, "emptiest_Rh_site_before_it_was_emptied": {"height_A": -1.07, "neighbours_A": {"Ti": [2.37, 3.02, 3.06], "Rh": [2.62, 2.66, 2.67, 2.71, 2.73, 2.73, 2.73, 2.74, 2.79]}, "next_atom_beyond_those_A": 3.62, "Voronoi_volume_A3": 14.1}, "nearest_atom_to_that_site_now_A": 2.23, "As_to_that_A": 2.81, "over_the_lowest_form_eV": {"r²SCAN": 0.46}}], "lowest_form_over_the_lowest_state_of_As_here_eV": {"r²SCAN": 1.11, "PBEsol": 1.15, "RPBE": 1.08}, "main_hops": [{"hop": 1, "between_forms": ["D", "G"], "atoms_that_move_A": [["As", 2.56]], "As_at_the_top": {"height_A": -2.35, "neighbours_A": {"Rh": [2.31, 2.37, 2.39, 2.47, 2.66, 2.79]}, "next_atom_beyond_those_A": 3.28, "Voronoi_volume_A3": 16.4, "Bader_charge_e": 0.16}, "top_over_its_two_ends_eV": {"r²SCAN": [0.58, 0.39]}, "top_over_the_lowest_form_eV": {"r²SCAN": 0.85}}, {"hop": 2, "between_forms": ["one that isn't listed", "E"], "atoms_that_move_A": [["Rh", 2.75]], "Rh_at_the_top": {"height_A": -3.22, "neighbours_A": {"As": [2.36], "Rh": [2.48, 2.6, 2.67, 2.77, 2.88]}, "next_atom_beyond_those_A": 3.15, "Voronoi_volume_A3": 17.9, "Bader_charge_e": -0.01}, "top_over_the_lowest_form_eV": {"r²SCAN": 1.57}}, {"hop": 3, "between_forms": ["F", "E"], "atoms_that_move_A": [["Rh", 2.74]], "Rh_at_the_top": {"height_A": -3.36, "neighbours_A": {"As": [2.34], "Rh": [2.54, 2.57, 2.65, 2.75, 2.78]}, "next_atom_beyond_those_A": 3.09, "Voronoi_volume_A3": 17.8, "Bader_charge_e": -0.02, "moment_muB": 0.02}, "top_over_its_two_ends_eV": {"r²SCAN": [1.26, 1.28]}, "top_over_the_lowest_form_eV": {"r²SCAN": 1.6}}], "lowest_route_along_[-101]": {"hops_in_a_repeat": 20, "repeat_A": {"[-101]": 5.37, "[1-21]": 9.31}, "highest_hop": 3, "migration_barrier_eV": {"r²SCAN": 1.6, "PBEsol": 1.93, "RPBE": 1.45}}, "lowest_route_along_[1-21]": {"hops_in_a_repeat": 20, "repeat_A": {"[-101]": 5.37, "[1-21]": 9.31}, "highest_hop": 3, "migration_barrier_eV": {"r²SCAN": 1.6, "PBEsol": 1.93, "RPBE": 1.45}}}, {"defect": "As as an interstitial, or on a site beside an interstitial Rh atom", "not_calculated": "The learned potential put this defect's forms, and any routes that it found, over 1 eV above another's."}], "result": {"in the perfect crystal": {"carried_in_r²SCAN_by": "As in place of Rh, with one Rh vacancy", "activation_energy_eV": {"r²SCAN": 2.74, "PBEsol": 3.12, "RPBE": 2.55}}, "along [-101]": {"carried_in_r²SCAN_by": "As in place of Rh, with one Rh vacancy", "activation_energy_eV": {"r²SCAN": 2.71, "PBEsol": 3.09, "RPBE": 2.52}}, "along [1-21]": {"carried_in_r²SCAN_by": "As in place of Rh, with one Rh vacancy", "activation_energy_eV": {"r²SCAN": 2.71, "PBEsol": 3.09, "RPBE": 2.52}}, "segregation_energy_eV_negative_if_bound": {"r²SCAN": -0.21, "PBEsol": -0.2, "RPBE": -0.21}, "easiest_top_over_the_lowest_state_in_the_perfect_crystal_eV": {"r²SCAN": 2.5, "PBEsol": 2.89, "RPBE": 2.31}, "easiest_direction_less_the_perfect_crystal_eV": {"r²SCAN": -0.03, "PBEsol": -0.04, "RPBE": -0.03}, "agreement": "In r²SCAN, PBEsol and RPBE the difference is within 0.05 eV of zero.", "with_the_segregation_energy_counted": {"about": "That difference plus the segregation energy is the change in the activation energy of the flux of As, while it's dilute and in equilibrium with the perfect crystal. A strongly bound one soon fills its sites, and then gains less.", "easiest_direction_less_the_perfect_crystal_eV": {"r²SCAN": -0.23, "PBEsol": -0.24, "RPBE": -0.24}, "agreement": "The methods agree on the sign. In r²SCAN, PBEsol and RPBE that flux has a lower activation energy along the interface. They span 0.01 eV, or 4% of the largest."}, "log10_rates": {"about": "The common logarithm of (kT/h) exp(−E/kT), per second, with that activation energy as E. The prefactor is assumed, and entropies and correlation are left out, so it may be off by a few powers of ten.", "at_100_C": {"easiest direction": {"r²SCAN": -23.7, "PBEsol": -28.8, "RPBE": -21.1, "spread": 7.7}, "perfect crystal": {"r²SCAN": -24.1, "PBEsol": -29.2, "RPBE": -21.5, "spread": 7.7}}, "at_400_C": {"easiest direction": {"r²SCAN": -7.1, "PBEsol": -10.0, "RPBE": -5.7, "spread": 4.3}, "perfect crystal": {"r²SCAN": -7.4, "PBEsol": -10.2, "RPBE": -5.9, "spread": 4.3}}}}, "structures": {"of": "As in place of Rh, with one Rh vacancy, at the interface, relaxed in r²SCAN", "cell_A": [[10.7495, 0.0, 0.0], [-5.3747, 9.3093, 0.0], [5.3747, -3.1031, 22.6404]], "interface_at_z_A": 11.32, "symbols": "N N N N N N N N N N N N N Ti Ti Ti Ti Ti Ti Ti Ti Ti Ti Ti Ti Ti Rh Rh Rh Rh Rh Rh Rh Rh Rh Rh Rh Rh Rh Rh Rh Rh Ti Ti Ti Ti Ti Ti Ti Ti Ti Ti Ti Ti Ti N N N N N N N N N N N N N Ti Ti Ti Ti Ti Ti Ti Ti Ti Ti Ti Ti Ti N N N N N N N N N N N N N Ti Ti Ti Ti Ti Ti Ti Ti Ti Ti Ti Ti Ti Rh Rh Rh Rh Rh Rh Rh Rh Rh Rh Rh Rh Rh Rh Rh Rh Rh Rh Rh Rh Rh Rh Rh Rh Rh Rh Rh Rh Rh Rh Rh Rh Rh Rh Rh Rh Rh Rh Rh Rh Rh Rh Rh Rh Rh Rh Rh Rh Rh Rh Rh Rh Rh Rh Rh Rh Rh Rh Rh Rh Rh Rh Rh Rh Rh Rh Rh Rh Rh Rh Rh Rh Rh Rh Rh Rh Rh Rh As", "lowest_form_A": [[9.93, 3.37, 18.46], [12.0, 1.18, 18.49], [2.04, 4.05, 18.47], [14.06, -0.97, 18.46], [4.16, 1.89, 18.52], [4.92, 4.77, 18.52], [-0.01, 6.21, 18.44], [6.21, -0.24, 18.47], [7.03, 2.67, 18.52], [7.85, 5.52, 18.47], [8.24, -2.38, 18.46], [9.1, 0.5, 18.49], [11.13, -1.67, 18.49], [8.7, 2.19, 19.66], [10.74, 0.0, 19.64], [11.54, 2.84, 19.67], [12.8, -2.11, 19.67], [2.91, 0.68, 19.66], [3.64, 3.53, 19.66], [9.51, 5.06, 19.66], [4.99, -1.45, 19.66], [5.87, 1.4, 19.66], [6.59, 4.39, 19.66], [1.61, 5.72, 19.66], [7.88, -0.72, 19.67], [4.5, 6.45, 19.66], [-0.01, 6.21, 21.76], [3.95, -0.75, 21.79], [2.63, 1.65, 21.8], [1.39, 3.95, 21.79], [2.73, 6.26, 21.79], [6.63, -0.76, 21.79], [5.28, 1.58, 21.92], [4.09, 3.95, 21.92], [5.47, 6.21, 21.8], [9.43, -0.79, 21.76], [8.0, 1.46, 21.8], [6.73, 3.8, 21.92], [8.09, 6.13, 21.79], [12.08, -0.73, 21.76], [10.71, 1.54, 21.76], [9.42, 3.81, 21.79], [7.39, 7.14, 12.4], [9.44, 4.91, 12.36], [4.86, -1.4, 12.38], [0.84, 2.83, 12.41], [1.67, 5.76, 12.28], [7.8, -0.68, 12.39], [2.84, 0.72, 12.39], [3.74, 3.6, 12.41], [4.54, 6.48, 12.39], [10.73, -0.01, 12.41], [5.74, 1.46, 12.41], [6.59, 4.26, 12.41], [8.66, 2.11, 12.38], [-1.69, 6.64, 13.53], [0.4, 4.54, 13.5], [1.19, 7.4, 13.52], [2.49, 2.38, 13.59], [3.28, 5.26, 13.55], [9.46, -1.18, 13.56], [4.51, 0.24, 13.58], [5.35, 3.1, 13.62], [6.16, 5.95, 13.59], [12.38, -0.5, 13.57], [7.41, 0.97, 13.6], [8.24, 3.79, 13.59], [10.33, 1.67, 13.57], [7.83, 5.48, 14.78], [9.91, 3.34, 14.77], [-0.02, 6.19, 14.72], [11.98, 1.18, 14.8], [2.05, 4.07, 14.76], [2.85, 6.92, 14.75], [3.28, -0.97, 14.77], [4.12, 1.9, 14.79], [4.93, 4.78, 14.78], [11.13, -1.68, 14.79], [6.18, -0.24, 14.77], [7.01, 2.63, 14.79], [9.07, 0.49, 14.79], [9.5, 5.01, 16.01], [11.57, 2.87, 16.02], [1.63, 5.73, 16.0], [2.88, 0.71, 16.04], [3.7, 3.58, 16.04], [4.51, 6.45, 16.03], [4.94, -1.44, 16.01], [5.78, 1.43, 16.04], [6.59, 4.3, 16.04], [12.79, -2.16, 16.02], [7.83, -0.71, 16.02], [8.67, 2.16, 16.03], [10.73, 0.0, 16.03], [8.26, 3.83, 17.28], [10.34, 1.68, 17.27], [0.41, 4.54, 17.27], [12.39, -0.49, 17.27], [2.47, 2.38, 17.28], [3.28, 5.25, 17.28], [9.08, 6.68, 17.27], [4.54, 0.23, 17.29], [5.36, 3.11, 17.32], [6.18, 5.97, 17.28], [6.6, -1.9, 17.26], [7.44, 0.97, 17.29], [9.48, -1.18, 17.27], [-4.01, 8.57, 1.44], [-0.01, 1.56, 1.44], [-1.37, 3.89, 1.45], [-2.67, 6.26, 1.44], [-1.31, 8.59, 1.44], [2.69, 1.57, 1.41], [1.32, 3.87, 1.44], [0.01, 6.22, 1.49], [1.4, 8.52, 1.44], [5.41, 1.56, 1.41], [4.03, 3.88, 1.41], [2.72, 6.19, 1.45], [4.06, 8.53, 1.44], [8.08, 1.54, 1.41], [6.72, 3.91, 1.41], [5.4, 6.23, 1.41], [-2.65, 7.79, 3.63], [1.37, 0.8, 3.61], [0.01, 3.12, 3.62], [-1.32, 5.46, 3.63], [0.03, 7.78, 3.64], [4.07, 0.81, 3.62], [2.71, 3.12, 3.61], [1.37, 5.44, 3.63], [2.72, 7.76, 3.62], [6.75, 0.79, 3.62], [5.4, 3.12, 3.61], [4.07, 5.44, 3.61], [5.42, 7.78, 3.61], [9.43, 0.79, 3.62], [8.07, 3.12, 3.62], [6.75, 5.45, 3.62], [-1.29, 7.0, 5.84], [2.73, 0.02, 5.81], [1.38, 2.34, 5.79], [0.03, 4.7, 5.82], [1.37, 7.0, 5.83], [5.43, 0.02, 5.81], [4.07, 2.34, 5.81], [2.71, 4.67, 5.8], [4.08, 7.01, 5.78], [8.12, 0.03, 5.8], [6.76, 2.36, 5.81], [5.4, 4.68, 5.81], [6.76, 7.02, 5.81], [10.8, 0.03, 5.81], [9.45, 2.36, 5.8], [8.1, 4.7, 5.81], [4.13, -0.74, 7.98], [2.75, 1.56, 8.01], [1.36, 3.87, 7.96], [2.76, 6.23, 7.94], [6.81, -0.7, 7.97], [5.44, 1.59, 8.01], [4.07, 3.88, 8.0], [5.43, 6.22, 8.01], [9.48, -0.76, 7.99], [8.11, 1.61, 8.0], [6.74, 3.92, 8.01], [8.1, 6.26, 7.98], [12.17, -0.74, 8.02], [10.78, 1.58, 8.0], [9.41, 3.92, 7.96], [0.19, 7.77, 10.14], [4.16, 0.81, 10.28], [2.66, 3.12, 10.28], [4.05, 5.42, 10.26], [2.83, 7.76, 10.22], [6.86, 0.83, 10.29], [5.42, 3.14, 10.3], [6.78, 5.54, 10.28], [5.48, 7.8, 10.3], [9.47, 0.78, 10.3], [8.1, 3.25, 10.27], [-1.15, 5.56, 10.09], [-2.54, 7.85, 10.26], [1.38, 0.82, 10.3], [-0.05, 3.13, 10.25], [1.31, 5.5, 9.75]], "top_of_the_easiest_route_A": [[9.93, 3.37, 18.46], [12.0, 1.18, 18.49], [2.04, 4.05, 18.47], [14.06, -0.97, 18.46], [4.16, 1.89, 18.52], [4.92, 4.77, 18.52], [-0.01, 6.21, 18.44], [6.21, -0.24, 18.47], [7.03, 2.67, 18.52], [7.85, 5.52, 18.47], [8.24, -2.38, 18.46], [9.1, 0.5, 18.49], [11.13, -1.67, 18.49], [8.7, 2.19, 19.66], [10.74, 0.0, 19.64], [11.54, 2.84, 19.67], [12.8, -2.11, 19.67], [2.91, 0.68, 19.66], [3.64, 3.53, 19.66], [9.51, 5.06, 19.66], [4.99, -1.45, 19.66], [5.87, 1.4, 19.66], [6.59, 4.39, 19.66], [1.61, 5.72, 19.66], [7.88, -0.72, 19.67], [4.5, 6.45, 19.66], [-0.01, 6.21, 21.76], [3.95, -0.75, 21.79], [2.63, 1.65, 21.8], [1.39, 3.95, 21.79], [2.73, 6.26, 21.79], [6.63, -0.76, 21.79], [5.28, 1.58, 21.92], [4.09, 3.95, 21.92], [5.47, 6.21, 21.8], [9.43, -0.79, 21.76], [8.0, 1.46, 21.8], [6.73, 3.8, 21.92], [8.09, 6.13, 21.79], [12.08, -0.73, 21.76], [10.71, 1.54, 21.76], [9.42, 3.81, 21.79], [7.42, 7.13, 12.35], [9.54, 4.95, 12.39], [4.9, -1.37, 12.39], [0.87, 2.88, 12.39], [1.73, 5.8, 12.4], [7.86, -0.65, 12.42], [2.86, 0.75, 12.4], [3.75, 3.62, 12.39], [4.56, 6.48, 12.42], [10.75, 0.02, 12.45], [5.76, 1.48, 12.39], [6.62, 4.28, 12.37], [8.7, 2.14, 12.4], [-1.66, 6.67, 13.52], [0.45, 4.56, 13.55], [1.21, 7.45, 13.54], [2.5, 2.4, 13.59], [3.32, 5.27, 13.6], [9.49, -1.16, 13.6], [4.53, 0.27, 13.58], [5.38, 3.13, 13.6], [6.2, 5.97, 13.58], [12.4, -0.49, 13.56], [7.43, 1.0, 13.59], [8.27, 3.83, 13.57], [10.36, 1.7, 13.58], [7.85, 5.5, 14.75], [9.94, 3.36, 14.78], [-0.0, 6.22, 14.74], [12.0, 1.21, 14.8], [2.08, 4.07, 14.78], [2.88, 6.95, 14.78], [3.3, -0.95, 14.76], [4.14, 1.92, 14.78], [4.96, 4.78, 14.78], [11.16, -1.67, 14.79], [6.19, -0.21, 14.77], [7.03, 2.66, 14.78], [9.09, 0.51, 14.81], [9.51, 5.03, 16.01], [11.58, 2.88, 16.03], [1.65, 5.74, 16.02], [2.9, 0.72, 16.03], [3.72, 3.59, 16.04], [4.54, 6.46, 16.04], [4.96, -1.42, 16.01], [5.79, 1.45, 16.04], [6.61, 4.31, 16.04], [12.81, -2.15, 16.02], [7.84, -0.69, 16.03], [8.68, 2.17, 16.03], [10.75, 0.01, 16.03], [8.27, 3.84, 17.28], [10.34, 1.69, 17.27], [0.42, 4.55, 17.27], [12.4, -0.48, 17.27], [2.48, 2.38, 17.28], [3.29, 5.26, 17.29], [9.09, 6.68, 17.27], [4.55, 0.24, 17.28], [5.37, 3.11, 17.31], [6.18, 5.98, 17.28], [6.6, -1.9, 17.27], [7.45, 0.97, 17.28], [9.49, -1.18, 17.27], [-4.05, 8.55, 1.42], [-0.04, 1.53, 1.42], [-1.4, 3.86, 1.44], [-2.7, 6.24, 1.43], [-1.34, 8.56, 1.44], [2.64, 1.55, 1.41], [1.28, 3.85, 1.44], [-0.02, 6.2, 1.48], [1.37, 8.5, 1.44], [5.37, 1.55, 1.42], [4.0, 3.86, 1.41], [2.69, 6.16, 1.45], [4.04, 8.51, 1.42], [8.06, 1.52, 1.41], [6.69, 3.88, 1.4], [5.37, 6.21, 1.4], [-2.7, 7.77, 3.6], [1.32, 0.76, 3.62], [-0.04, 3.07, 3.62], [-1.37, 5.41, 3.62], [-0.01, 7.74, 3.63], [4.01, 0.77, 3.61], [2.66, 3.08, 3.62], [1.33, 5.4, 3.63], [2.68, 7.72, 3.63], [6.7, 0.76, 3.6], [5.35, 3.08, 3.61], [4.02, 5.4, 3.62], [5.37, 7.73, 3.59], [9.38, 0.74, 3.62], [8.03, 3.07, 3.61], [6.69, 5.4, 3.59], [-1.37, 6.98, 5.78], [2.66, -0.03, 5.81], [1.31, 2.27, 5.82], [-0.04, 4.61, 5.8], [1.34, 6.94, 5.8], [5.36, -0.01, 5.8], [4.0, 2.29, 5.81], [2.66, 4.61, 5.81], [4.05, 6.93, 5.83], [8.05, -0.03, 5.8], [6.68, 2.31, 5.8], [5.33, 4.64, 5.82], [6.73, 6.94, 5.71], [10.76, -0.06, 5.81], [9.38, 2.29, 5.81], [8.01, 4.62, 5.79], [-0.05, 6.17, 7.94], [3.98, -0.78, 7.96], [2.65, 1.5, 8.01], [1.28, 3.8, 7.99], [2.65, 6.1, 7.99], [6.65, -0.82, 7.98], [5.33, 1.54, 7.99], [3.98, 3.84, 8.0], [5.7, 7.5, 7.96], [7.97, 1.61, 8.02], [6.6, 3.92, 7.98], [8.01, 6.2, 7.92], [10.71, 1.48, 8.02], [9.31, 3.87, 7.99], [1.17, 5.33, 10.17], [-0.04, 7.69, 10.13], [4.01, 0.72, 10.24], [2.56, 3.02, 10.27], [3.91, 5.34, 10.29], [2.62, 7.62, 10.29], [6.7, 0.7, 10.28], [5.29, 3.09, 10.27], [6.54, 5.51, 10.16], [5.3, 7.77, 10.48], [9.32, 0.74, 10.34], [7.93, 3.16, 10.28], [-1.49, 5.5, 10.15], [-2.84, 7.83, 10.09], [1.23, 0.78, 10.34], [-0.2, 3.08, 10.26], [9.07, -0.61, 8.09]]}, "run_times": ["search for forms and paths on the learned potential PET-MAD, 22 runs (107 to 187 atoms): 1 to 1,581 s each on 8 vCPUs (AMD EPYC, Intel Xeon).", "search for forms and paths on the learned potential PET-MAD, 2 runs (186 to 188 atoms): 4,375 to 4,902 s each on 16 vCPUs (AMD EPYC, Intel Xeon).", "force constants on the learned potential PET-MAD, from which DFT's optimiser starts, 22 runs (186 to 187 atoms): 64 to 547 s each on 8 vCPUs (AMD EPYC, Intel Xeon).", "r²SCAN relaxations of forms, paths and saddles in the DFT code, 27 runs (186 to 187 atoms): 14 to 181 s each on one H100.", "r²SCAN single point, with a search for lower electronic states, in the DFT code, 17 runs (107 to 187 atoms): 38 to 135 s each on one H100.", "PBEsol stresses of the perfect crystal, for its lattice, in the DFT code (1 atoms): 6 s on 16 vCPUs (AMD EPYC).", "PBEsol single point, with a search for lower electronic states, in the DFT code, 9 runs (107 to 187 atoms): 23 to 46 s each on one H100.", "RPBE stresses of the perfect crystal, for its lattice, in the DFT code (1 atoms): 5 s on 16 vCPUs (AMD EPYC).", "RPBE single point, with a search for lower electronic states, in the DFT code, 10 runs (107 to 187 atoms): 24 to 75 s each on one H100.", "r²SCAN single point, with a search for lower electronic states, in the DFT code (187 atoms): 116 s on one H200.", "PBEsol single point, with a search for lower electronic states, in the DFT code, 2 runs (108 to 187 atoms): 21 to 75 s each on one H200.", "r²SCAN relaxations of forms, paths and saddles in the DFT code, 4 runs (107 to 108 atoms): 342 to 683 s each on 8 vCPUs (AMD EPYC 9755).", "RPBE single point, with a search for lower electronic states, in the DFT code (108 atoms): 22 s on one H200."]}